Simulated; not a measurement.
{"material": "P6₄22 TaSi₂(10-10) on Cc Cu₂SiSe₃(010)", "family": "metals on semiconductors and insulators", "design": {"substrate": "Cu2SiSe3", "film": "TaSi2", "fit": 1}, "method": "One abrupt interface between two stoichiometric slabs in vacuum, at 0 K, with the film strained to the substrate. Indices are on the axes of each space group's standard setting. Each crystal was relaxed beforehand in r²SCAN+rVV10 in VASP. The learned potential PET-MAD ranked its faces and endings, and with D3 chose the arrangement, and but for magnetic metals and some other magnets set the film's thinning and inner displacements and each slab's far face, which DFT holds as they are. r²SCAN+rVV10 in our DFT code (PAW, 480 eV, dipole correction) relaxed up to 6 Å on each side of the interface, and the same atoms of each slab alone, for up to three pairs of endings. The values are those of the pair with the highest work of separation less the cost of its two cuts, which is the potential's less what the bare slabs gain in DFT. Band edges are those of the unstrained bulk crystals in HSE06, plus any spin–orbit shift from r²SCAN in VASP, lined up by the atoms' potentials in each slab's middle, and followed to the interface along any field there.", "check_against_measurements": {"summary": "The barriers were compared with published measurements on 249 pairs, whatever face was measured and with a pair's two barriers related by its measured gap, and were 0.45 eV off for electrons and 0.53 for holes (root mean square), with the largest misses on wide gaps. Their differences between two substrates under one metal beat predicting none, though for electrons only narrowly without the gaps of over 5 eV, but those between two metals on one substrate didn't: they were 0.44 eV off against 0.38, though 70% of those measured at 0.2 eV or more had the right sign. The works were compared with those of 62 pairs, mostly from liquid drops on ceramics or glass and then raised by 28% (the median by which the solid metals' calculated surface energies exceed their liquids' measured surface tensions), and were 0.76 J/m² too high on average, most of all on nitrides, SiC and diamond, and their differences were worse than predicting none (1.04 against 0.54 J/m²). The dipole is unchecked. Where two metals' barriers were calculated to differ by 0.65 eV or more, the measured difference was typically a third of that, so a ranking of metals is the calculation's, and may not hold in real contacts. The 25 electron barriers that were calculated at 0.6 eV or less, with 1.5 eV or more for holes, were 0.5 eV too low on average. About a fifth of the library was added after this comparison: most of its magnets, ordered alloys and semimetals, every crystal of over 24 atoms, and those with Pr, Nd or a noble gas. Eleven electron barriers with those metals, seven of them Cr's, were then 0.77 eV off, or 0.43 without Cr on BN, which was 2.2 eV too low. Three more were stopped unfinished.", "properties": {"electron barrier": {"bar": "missed, with an error in a change of substrate of 0.63 eV, against a bar of 0.40 and 1.31 for predicting no change", "least_change_taken_as_resolved": "0.65 eV"}, "hole barrier": {"bar": "missed, with an error in a change of substrate of 0.80 eV, against a bar of 0.40 and 1.71 for predicting no change", "least_change_taken_as_resolved": "0.8 eV"}}, "failed": {"a barrier's change between two metals on one substrate": "an error of 0.44 eV, against a bar of 0.40 and 0.38 for predicting no change", "work of separation": "an error in a change of 1.04 J/m², against a bar of 0.45 and 0.54 for predicting no change"}}, "known_limit": "Against measurements of liquid metals on crystals with a gap, this method's works of separation did worse than predicting no change. They are those of ideal, clean faces, and can be many times the measured ones, above all on diamond, SiC and nitrides. Our DFT code often warns that a k-mesh, which is shifted off Γ, lacks the crystal's symmetry. For 107 bulk crystals with that warning, the HSE06 gaps were within 0.1 eV of VASP's. Its effect on the slabs is untested.", "warnings": ["Nothing tests how far the two crystals would react in time, or whether this interface could be grown. Other faces, endings or oxygen contents can give very different values."], "caution": "Some of these results are doubtful; see the notes after them.", "substrate": {"formula": "Cu2SiSe3", "space_group": "Cc", "lattice_lengths_A": [6.653, 11.686, 6.659], "face": "(010)", "cells_in_the_ending": 1, "outer_planes_before_relaxing": "CuSiSe₂, Cu₂Se₂ at 2.0 Å", "on_the_relaxed_bare_face": "each element's outermost atom lies at a depth of 0.0 Å for Se, 0.9 Å for Si and 1.0 Å for Cu", "hse06_gap_eV": 1.41, "r2scan_rvv10_gap_without_spin_orbit_coupling_eV": 0.71, "spin_orbit_coupling_included": true, "bare_ionisation_energy_eV": 5.52, "bare_electron_affinity_eV": 4.1}, "film": {"formula": "TaSi2", "space_group": "P6_422", "lattice_lengths_A": [4.767, 4.767, 6.553], "face": "(10-10)", "cells_in_the_ending": 1, "outer_planes_before_relaxing": "Ta, Si₂ at 0.7 Å, Si at 1.3 Å, Ta₂ at 2.1 Å", "on_the_relaxed_bare_face": "each element's outermost atom lies at a depth of 0.0 Å for Ta and 0.3 Å for Si", "note": "The lattice lengths are the unstrained crystal's, and the bare levels the strained film's.", "bare_work_function_eV": 3.87}, "fit": "4 cells of TaSi₂(10-10) on 3 of Cu₂SiSe₃(010), with [0001] along [100], in 126.1 Å² and 252 atoms; the film is strained by +1.8% and −0.9% in the plane and −0.1% along its normal", "values": {"electron_barrier_eV": 0.84, "hole_barrier_eV": 0.58, "work_of_separation_J_per_m2": 1.76, "shortest_distance_across_A": 2.28, "interface_dipole_eV": -1.07}, "standard_errors": {}, "definitions": {"electron_barrier_eV": "The substrate's conduction edge less the Fermi level.", "hole_barrier_eV": "The Fermi level less the substrate's valence edge.", "work_of_separation_J_per_m2": "The energy to part the interface into two relaxed slabs, with the film still strained.", "shortest_distance_across_A": "The shortest distance between an atom of the substrate and one of the film.", "interface_dipole_eV": "How far joining raises the film's levels against the substrate's, from where a common vacuum level puts them."}, "search": ["the learned potential PET-MAD, with D3's dispersion, relaxed 32 placings of 2 pairs of endings, and has a work of separation of 1.91 J/m² for this one", "Cu₂SiSe₃ ends, before relaxing and in one cell of its face, in CuSiSe₂, Cu₂Se₂ at 2.0 Å", "TaSi₂ ends, before relaxing and in one cell of its face, in Ta, Si₂ at 0.7 Å, Si at 1.3 Å, Ta₂ at 2.1 Å", "TaSi₂ is chiral, and the search may have laid it in either hand"], "other_endings": ["in the same DFT with TaSi₂ ending in Si₂, Si at 0.7 Å, Ta₂ at 1.4 Å, Si at 2.2 Å, which ranks 0.69 J/m² behind: electron barrier 0.76 eV, hole barrier 0.65 eV, dipole −0.39 eV and work of separation 1.10 J/m², with a bare work function of 4.47 eV for TaSi₂ and Si–Se nearest across (its joined cell's furthest atom, of Cu, moved 1.00 Å)"], "bonding": "shortest distance across 2.28 Å (Si–Cu, the film's atom first); contacts within 1.17 times their covalent radii and 0.7 Å of both atoms' shortest: Si–Cu 4.0 per nm² at 2.28–2.38 Å, Ta–Se 3.2 per nm² at 2.38–2.62 Å, Si–Si 2.4 per nm² at 2.42–2.59 Å, Si–Se 1.6 per nm² at 2.54–2.60 Å, Ta–Si 2.4 per nm² at 2.68–2.92 Å, Ta–Cu 2.4 per nm² at 2.73–2.93 Å", "structure": {"cell_A": [[6.653, 0.0, 0.0], [-0.329, 18.95, 0.0], [0.0, 0.0, 48.0]], "symbols": "Se Se Si Cu Se Cu Cu Se Cu Si Se Se Se Se Si Cu Se Cu Cu Se Cu Si Se Se Se Se Si Cu Se Cu Cu Se Cu Si Se Se Se Se Si Cu Se Cu Cu Se Cu Si Se Se Se Se Si Cu Se Cu Cu Se Cu Si Se Se Se Se Si Cu Se Cu Cu Se Cu Si Se Se Se Se Si Cu Se Cu Cu Se Cu Si Se Se Se Se Si Cu Se Cu Cu Se Cu Si Se Se Se Se Si Cu Se Cu Cu Se Cu Si Se Se Se Se Si Cu Se Cu Cu Se Cu Si Se Se Se Se Si Cu Se Cu Cu Se Cu Si Se Se Se Se Si Cu Se Cu Cu Se Cu Si Se Se Si Si Si Ta Ta Si Si Si Ta Si Si Si Ta Ta Si Si Si Ta Si Si Si Ta Ta Si Si Si Ta Si Si Si Ta Ta Si Si Si Ta Si Si Si Ta Ta Si Si Si Ta Si Si Si Ta Ta Si Si Si Ta Si Si Si Ta Ta Si Si Si Ta Si Si Si Ta Ta Si Si Si Ta Si Si Si Ta Ta Si Si Si Ta Si Si Si Ta Ta Si Si Si Ta Si Si Si Ta Ta Si Si Si Ta Si Si Si Ta Ta Si Si Si Ta", "substrate_atoms": 144, "positions_from_the_learned_potential_A": [[4.48, 5.41, 6.63], [0.07, 2.44, 6.79], [4.84, 3.4, 7.49], [2.67, 6.58, 7.64], [3.4, 2.3, 8.79], [5.36, 6.15, 8.73], [1.1, 3.07, 8.88], [1.07, 5.5, 9.01], [4.36, 3.16, 10.79], [2.21, 6.16, 10.82], [4.39, 5.55, 10.85], [0.01, 2.24, 10.9], [1.05, 5.4, 12.75], [3.35, 2.39, 12.82], [1.18, 3.01, 12.82], [5.43, 6.31, 12.84], [0.04, 2.36, 14.65], [2.16, 6.3, 14.69], [4.44, 3.14, 14.81], [4.42, 5.52, 14.84], [1.05, 3.16, 16.65], [5.56, 6.16, 16.68], [1.08, 5.54, 16.68], [3.33, 2.25, 16.75], [4.38, 5.4, 18.59], [0.02, 2.39, 18.66], [4.51, 3.01, 18.66], [2.11, 6.31, 18.68], [3.37, 2.36, 20.5], [5.49, 6.3, 20.53], [1.11, 3.14, 20.65], [1.09, 5.52, 20.68], [4.38, 3.16, 22.5], [2.23, 6.16, 22.52], [4.4, 5.54, 22.52], [0.0, 2.25, 22.59], [1.02, 5.39, 24.42], [3.31, 2.3, 24.42], [1.16, 3.0, 24.52], [5.36, 6.19, 24.63], [0.11, 2.5, 26.42], [2.02, 6.23, 26.47], [4.5, 3.21, 26.25], [4.27, 5.52, 26.62], [1.45, 3.46, 29.41], [5.08, 5.62, 28.81], [0.82, 5.66, 28.46], [3.32, 2.35, 28.19], [-0.07, 11.73, 6.63], [2.18, 8.76, 6.79], [0.3, 9.71, 7.49], [4.78, 12.9, 7.64], [5.51, 8.61, 8.79], [0.82, 12.47, 8.73], [3.21, 9.39, 8.88], [3.18, 11.82, 9.01], [6.47, 9.48, 10.79], [4.32, 12.47, 10.82], [-0.16, 11.87, 10.85], [2.12, 8.56, 10.9], [3.16, 11.72, 12.75], [5.46, 8.7, 12.82], [3.29, 9.32, 12.82], [0.89, 12.63, 12.84], [2.15, 8.67, 14.65], [4.27, 12.62, 14.69], [-0.11, 9.46, 14.81], [-0.13, 11.83, 14.84], [3.16, 9.47, 16.65], [1.01, 12.48, 16.68], [3.18, 11.86, 16.68], [5.44, 8.56, 16.75], [-0.16, 11.72, 18.59], [2.13, 8.7, 18.66], [-0.04, 9.32, 18.66], [4.22, 12.63, 18.68], [5.47, 8.67, 20.5], [0.94, 12.62, 20.53], [3.22, 9.46, 20.65], [3.2, 11.83, 20.68], [-0.16, 9.47, 22.5], [4.34, 12.48, 22.52], [-0.14, 11.86, 22.52], [2.11, 8.56, 22.59], [3.2, 11.73, 24.43], [5.41, 8.58, 24.37], [3.29, 9.31, 24.5], [0.97, 12.68, 24.45], [2.12, 8.62, 26.3], [4.38, 12.71, 26.31], [-0.03, 9.54, 26.13], [-0.07, 11.84, 26.4], [3.22, 9.31, 28.31], [0.95, 12.22, 28.39], [3.25, 11.72, 28.16], [5.52, 8.77, 28.03], [2.04, 18.04, 6.63], [4.28, 15.07, 6.79], [2.41, 16.03, 7.49], [0.56, 0.26, 7.64], [0.96, 14.93, 8.79], [2.93, 18.79, 8.73], [5.32, 15.71, 8.88], [5.29, 18.13, 9.01], [1.93, 15.79, 10.79], [-0.23, 18.79, 10.82], [1.95, 18.19, 10.85], [4.22, 14.88, 10.9], [5.27, 18.04, 12.75], [0.91, 15.02, 12.82], [5.39, 15.64, 12.82], [3.0, 18.95, 12.84], [4.26, 14.99, 14.65], [-0.27, 18.93, 14.69], [2.0, 15.77, 14.81], [1.98, 18.15, 14.84], [5.27, 15.79, 16.65], [3.12, 18.8, 16.68], [5.29, 18.18, 16.68], [0.89, 14.88, 16.75], [1.94, 18.04, 18.59], [4.24, 15.02, 18.66], [2.07, 15.64, 18.66], [-0.33, 18.95, 18.68], [0.93, 14.99, 20.5], [3.05, 18.93, 20.53], [5.32, 15.77, 20.65], [5.31, 18.15, 20.68], [1.94, 15.79, 22.5], [-0.2, 18.8, 22.52], [1.97, 18.18, 22.52], [4.22, 14.88, 22.59], [5.19, 18.04, 24.37], [0.96, 15.04, 24.51], [5.43, 15.65, 24.55], [2.74, 18.9, 24.66], [4.45, 15.07, 26.52], [0.11, 0.16, 26.11], [2.14, 15.62, 26.51], [1.79, 17.98, 26.63], [5.68, 15.36, 28.93], [3.16, 0.04, 28.39], [5.02, 18.33, 27.96], [1.22, 14.53, 28.44], [0.15, 2.0, 41.36], [2.49, 18.89, 41.37], [4.76, 3.34, 40.95], [0.06, 18.69, 40.24], [2.57, 2.21, 40.24], [4.8, 0.97, 39.61], [2.25, 18.8, 38.81], [0.37, 2.09, 38.81], [4.51, 17.55, 38.2], [0.04, 18.79, 37.54], [2.59, 2.1, 37.54], [4.8, 0.97, 36.94], [0.35, 2.16, 36.17], [2.27, 18.73, 36.17], [4.51, 17.55, 35.46], [2.56, 2.21, 34.76], [0.05, 18.68, 34.78], [4.79, 0.97, 34.15], [0.33, 2.21, 33.48], [2.26, 18.7, 33.49], [4.75, 3.35, 32.89], [0.03, 18.74, 32.11], [2.53, 2.17, 32.09], [4.76, 0.97, 31.35], [2.27, 18.69, 30.72], [0.18, 2.11, 30.79], [4.56, 17.59, 30.24], [0.07, 6.74, 41.36], [2.73, 4.68, 41.37], [4.68, 8.08, 40.95], [0.3, 4.47, 40.24], [2.49, 6.94, 40.24], [4.72, 5.7, 39.61], [2.5, 4.59, 38.81], [0.29, 6.83, 38.81], [4.76, 3.34, 38.2], [0.29, 4.58, 37.54], [2.5, 6.84, 37.54], [4.72, 5.71, 36.94], [0.27, 6.9, 36.17], [2.52, 4.52, 36.17], [4.76, 3.34, 35.45], [2.5, 6.96, 34.79], [0.31, 4.47, 34.77], [4.75, 5.72, 34.17], [0.3, 6.93, 33.47], [2.53, 4.48, 33.53], [4.74, 8.09, 32.89], [0.32, 4.5, 32.11], [2.54, 6.9, 32.15], [4.81, 5.73, 31.35], [2.68, 4.61, 30.98], [0.42, 6.84, 30.67], [4.69, 3.36, 30.17], [-0.02, 11.48, 41.36], [2.65, 9.42, 41.37], [4.6, 12.81, 40.95], [0.22, 9.21, 40.24], [2.41, 11.68, 40.24], [4.64, 10.44, 39.61], [2.41, 9.33, 38.81], [0.21, 11.57, 38.81], [4.68, 8.08, 38.2], [0.2, 9.31, 37.54], [2.42, 11.58, 37.54], [4.64, 10.45, 36.94], [0.18, 11.64, 36.17], [2.44, 9.26, 36.17], [4.69, 8.1, 35.45], [2.4, 11.68, 34.75], [0.24, 9.22, 34.74], [4.64, 10.45, 34.13], [0.16, 11.69, 33.46], [2.48, 9.21, 33.45], [4.56, 12.82, 32.87], [0.29, 9.26, 32.03], [2.37, 11.64, 32.05], [4.63, 10.4, 31.34], [2.5, 9.11, 30.58], [0.13, 11.69, 30.6], [4.8, 8.04, 30.15], [-0.1, 16.21, 41.36], [2.57, 14.15, 41.37], [4.51, 17.55, 40.95], [0.14, 13.95, 40.24], [2.32, 16.42, 40.24], [4.56, 15.18, 39.61], [2.33, 14.07, 38.81], [0.13, 16.3, 38.81], [4.6, 12.82, 38.2], [0.12, 14.05, 37.54], [2.34, 16.32, 37.54], [4.56, 15.18, 36.94], [0.1, 16.37, 36.17], [2.36, 14.0, 36.17], [4.59, 12.81, 35.44], [2.3, 16.42, 34.77], [0.13, 13.95, 34.77], [4.54, 15.18, 34.17], [0.09, 16.4, 33.48], [2.33, 13.97, 33.46], [4.5, 17.55, 32.94], [0.08, 13.99, 32.11], [2.33, 16.39, 32.09], [4.49, 15.16, 31.07], [2.27, 14.07, 30.69], [0.09, 16.41, 30.83], [4.43, 12.74, 30.21]], "relaxed_positions_A": [[4.48, 5.41, 6.63], [0.07, 2.44, 6.79], [4.84, 3.4, 7.49], [2.67, 6.58, 7.64], [3.4, 2.3, 8.79], [5.36, 6.15, 8.73], [1.1, 3.07, 8.88], [1.07, 5.5, 9.01], [4.36, 3.16, 10.79], [2.21, 6.16, 10.82], [4.39, 5.55, 10.85], [0.01, 2.24, 10.9], [1.05, 5.4, 12.75], [3.35, 2.39, 12.82], [1.18, 3.01, 12.82], [5.43, 6.31, 12.84], [0.04, 2.36, 14.65], [2.16, 6.3, 14.69], [4.44, 3.14, 14.81], [4.42, 5.52, 14.84], [1.05, 3.16, 16.65], [5.56, 6.16, 16.68], [1.08, 5.54, 16.68], [3.33, 2.25, 16.75], [4.38, 5.4, 18.59], [0.02, 2.39, 18.66], [4.51, 3.01, 18.66], [2.11, 6.31, 18.68], [3.37, 2.36, 20.5], [5.49, 6.3, 20.53], [1.11, 3.14, 20.65], [1.09, 5.52, 20.68], [4.38, 3.16, 22.5], [2.23, 6.16, 22.52], [4.4, 5.54, 22.52], [0.0, 2.25, 22.59], [1.01, 5.39, 24.42], [3.3, 2.29, 24.42], [1.15, 2.99, 24.52], [5.37, 6.21, 24.62], [0.08, 2.51, 26.41], [1.94, 6.23, 26.5], [4.46, 3.2, 26.26], [4.21, 5.52, 26.56], [1.43, 3.5, 29.48], [5.01, 5.58, 28.74], [0.74, 5.66, 28.5], [3.27, 2.39, 28.22], [-0.07, 11.73, 6.63], [2.18, 8.76, 6.79], [0.3, 9.71, 7.49], [4.78, 12.9, 7.64], [5.51, 8.61, 8.79], [0.82, 12.47, 8.73], [3.21, 9.39, 8.88], [3.18, 11.82, 9.01], [6.47, 9.48, 10.79], [4.32, 12.47, 10.82], [-0.16, 11.87, 10.85], [2.12, 8.56, 10.9], [3.16, 11.72, 12.75], [5.46, 8.7, 12.82], [3.29, 9.32, 12.82], [0.89, 12.63, 12.84], [2.15, 8.67, 14.65], [4.27, 12.62, 14.69], [-0.11, 9.46, 14.81], [-0.13, 11.83, 14.84], [3.16, 9.47, 16.65], [1.01, 12.48, 16.68], [3.18, 11.86, 16.68], [5.44, 8.56, 16.75], [-0.16, 11.72, 18.59], [2.13, 8.7, 18.66], [-0.04, 9.32, 18.66], [4.22, 12.63, 18.68], [5.47, 8.67, 20.5], [0.94, 12.62, 20.53], [3.22, 9.46, 20.65], [3.2, 11.83, 20.68], [-0.16, 9.47, 22.5], [4.34, 12.48, 22.52], [-0.14, 11.86, 22.52], [2.11, 8.56, 22.59], [3.19, 11.73, 24.44], [5.4, 8.59, 24.36], [3.28, 9.31, 24.5], [0.96, 12.66, 24.47], [2.11, 8.64, 26.31], [4.32, 12.7, 26.37], [-0.07, 9.52, 26.16], [-0.11, 11.82, 26.41], [3.21, 9.26, 28.34], [0.89, 12.21, 28.41], [3.22, 11.69, 28.22], [5.51, 8.64, 28.01], [2.04, 18.04, 6.63], [4.28, 15.07, 6.79], [2.41, 16.03, 7.49], [0.56, 0.26, 7.64], [0.96, 14.93, 8.79], [2.93, 18.79, 8.73], [5.32, 15.71, 8.88], [5.29, 18.13, 9.01], [1.93, 15.79, 10.79], [-0.23, 18.79, 10.82], [1.95, 18.19, 10.85], [4.22, 14.88, 10.9], [5.27, 18.04, 12.75], [0.91, 15.02, 12.82], [5.39, 15.64, 12.82], [3.0, 18.95, 12.84], [4.26, 14.99, 14.65], [-0.27, 18.93, 14.69], [2.0, 15.77, 14.81], [1.98, 18.15, 14.84], [5.27, 15.79, 16.65], [3.12, 18.8, 16.68], [5.29, 18.18, 16.68], [0.89, 14.88, 16.75], [1.94, 18.04, 18.59], [4.24, 15.02, 18.66], [2.07, 15.64, 18.66], [-0.33, 18.95, 18.68], [0.93, 14.99, 20.5], [3.05, 18.93, 20.53], [5.32, 15.77, 20.65], [5.31, 18.15, 20.68], [1.94, 15.79, 22.5], [-0.2, 18.8, 22.52], [1.97, 18.18, 22.52], [4.22, 14.88, 22.59], [5.19, 18.04, 24.37], [0.95, 15.03, 24.51], [5.41, 15.64, 24.55], [2.79, 18.86, 24.68], [4.45, 15.07, 26.52], [0.11, 0.17, 26.12], [2.12, 15.61, 26.51], [1.78, 17.99, 26.65], [5.72, 15.24, 29.12], [3.21, 0.06, 28.39], [5.05, 18.36, 27.98], [1.21, 14.5, 28.46], [0.2, 2.02, 41.44], [2.54, 18.91, 41.44], [4.81, 3.36, 41.03], [0.11, 18.71, 40.32], [2.62, 2.23, 40.31], [4.86, 0.99, 39.69], [2.3, 18.82, 38.88], [0.43, 2.11, 38.89], [4.57, 17.57, 38.27], [0.09, 18.81, 37.62], [2.64, 2.12, 37.62], [4.86, 0.99, 37.01], [0.4, 2.18, 36.25], [2.33, 18.75, 36.25], [4.56, 17.57, 35.53], [2.6, 2.22, 34.81], [0.11, 18.71, 34.83], [4.84, 0.99, 34.2], [0.36, 2.24, 33.52], [2.32, 18.71, 33.53], [4.81, 3.36, 32.93], [0.08, 18.78, 32.15], [2.58, 2.2, 32.13], [4.78, 0.95, 31.4], [2.3, 18.63, 30.71], [0.18, 2.1, 30.78], [4.6, 17.56, 30.26], [0.12, 6.76, 41.44], [2.79, 4.7, 41.44], [4.73, 8.1, 41.03], [0.36, 4.5, 40.32], [2.54, 6.96, 40.31], [4.77, 5.72, 39.69], [2.55, 4.61, 38.88], [0.34, 6.85, 38.89], [4.81, 3.36, 38.27], [0.34, 4.6, 37.62], [2.56, 6.86, 37.62], [4.77, 5.73, 37.01], [0.32, 6.92, 36.25], [2.57, 4.54, 36.25], [4.81, 3.36, 35.52], [2.54, 6.97, 34.83], [0.36, 4.49, 34.82], [4.79, 5.73, 34.23], [0.33, 6.95, 33.5], [2.6, 4.49, 33.55], [4.79, 8.1, 32.94], [0.36, 4.51, 32.14], [2.61, 6.91, 32.17], [4.85, 5.72, 31.32], [2.72, 4.63, 30.99], [0.46, 6.92, 30.69], [4.7, 3.35, 30.2], [0.04, 11.5, 41.44], [2.7, 9.44, 41.44], [4.65, 12.83, 41.03], [0.27, 9.23, 40.32], [2.46, 11.7, 40.31], [4.69, 10.46, 39.69], [2.47, 9.35, 38.88], [0.26, 11.59, 38.89], [4.73, 8.1, 38.27], [0.26, 9.33, 37.62], [2.47, 11.6, 37.62], [4.69, 10.47, 37.01], [0.24, 11.66, 36.25], [2.49, 9.28, 36.25], [4.74, 8.11, 35.51], [2.43, 11.7, 34.79], [0.3, 9.23, 34.79], [4.7, 10.47, 34.18], [0.2, 11.74, 33.51], [2.52, 9.23, 33.49], [4.61, 12.85, 32.9], [0.33, 9.3, 32.07], [2.41, 11.66, 32.11], [4.66, 10.44, 31.38], [2.5, 9.05, 30.55], [0.14, 11.74, 30.7], [4.81, 8.06, 30.21], [-0.05, 16.23, 41.44], [2.62, 14.17, 41.44], [4.57, 17.57, 41.03], [0.19, 13.97, 40.32], [2.37, 16.44, 40.31], [4.61, 15.2, 39.69], [2.38, 14.09, 38.88], [0.18, 16.32, 38.89], [4.65, 12.84, 38.27], [0.17, 14.07, 37.62], [2.39, 16.34, 37.62], [4.61, 15.2, 37.01], [0.15, 16.39, 36.25], [2.41, 14.02, 36.25], [4.64, 12.83, 35.51], [2.36, 16.44, 34.82], [0.19, 13.97, 34.81], [4.59, 15.2, 34.23], [0.12, 16.43, 33.51], [2.41, 13.96, 33.51], [4.56, 17.56, 32.98], [0.16, 14.03, 32.15], [2.39, 16.38, 32.12], [4.56, 15.15, 31.19], [2.36, 14.02, 30.73], [0.18, 16.53, 30.8], [4.51, 12.79, 30.15]], "largest_force_eV_per_A": 0.045}, "notes_on_the_results": {"warnings": ["The joined cell has rearranged, moving an atom of Cu in Cu₂SiSe₃ by 1.2 Å, and another search could end elsewhere."]}, "run_times": ["structure search with the learned potential PET-MAD and D3 (252 atoms): 645 s on 16 vCPUs (AMD EPYC).", "r²SCAN+rVV10 potentials and edges of a bulk crystal in our DFT code (12 atoms): 14 s on 16 vCPUs (AMD EPYC).", "HSE06 band edges of a bulk crystal in our DFT code (12 atoms): 31 s on 16 vCPUs (AMD EPYC).", "r²SCAN+rVV10 relaxation of a slab in our DFT code, 2 runs (252 atoms): 944 to 1,274 s each on 60 vCPUs (AMD EPYC).", "r²SCAN+rVV10 single point of a slab in our DFT code, 2 runs (252 atoms): 386 to 997 s each on 60 vCPUs (AMD EPYC, Intel Xeon).", "r²SCAN+rVV10 relaxation of a slab in our DFT code, 3 runs (108 to 144 atoms): 416 to 703 s each on 16 vCPUs (Intel Xeon).", "r²SCAN+rVV10 single point of a slab in our DFT code, 3 runs (108 to 144 atoms): 87 to 415 s each on 16 vCPUs (Intel Xeon)."]}